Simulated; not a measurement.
{"formula": "Pt3As2", "space_group": "Ibam", "property": "orbital make-up of the electronic states", "method": {"name": "r²SCAN, with Löwdin's projections of the states", "program": "our DFT code", "known_error": "In our tests on 61 crystals, our DFT code and VASP agreed within 0.05 eV on a centre and 1 point on a share nine times in ten, but another choice of orbitals often changes a share by 10 to 60% of itself, and typically moves a centre by 0.1 eV, or by 0.3 for an early metal's d and 0.7 for a metal's p."}, "notes": ["Our DFT code projects the states on free atoms' orbitals, made orthogonal by Löwdin's method, and our own script averages over energy, so counts and shares are approximate.", "A shell's centre is the mean energy of the middle 80% of its filled states, over all its element's atoms, and its marks are the means around their 10% and 90% points. Its count includes its share of the bonds, so a formally empty shell has one too.", "Energies are from the Fermi level, and states are counted down to −12 eV, or −17 for As 4s and As 4p. A shell may have gaps between its marks, so its centre is a mean and needn't be a level. Weight in a distant band can pull a mark far out, and the centre too.", "Densities of states are of both spins, and are converged to about 5%, except beside narrow peaks and in dips. Those at the Fermi level are averaged over about 0.1 eV, so beside a steep edge they take in its tail.", "The rest of the states lies in shells that aren't named, such as most elements' outer s, or in no orbital, as between the atoms. Most metals' empty p shells aren't projected on, so their neighbours' counts and shares take in part of that weight.", "These states are calculated without spin–orbit coupling, which would split Pt 5d."], "structure": {"cell": {"a": 6.147, "b": 10.527, "c": 5.219}, "sites": [["Pt", "4a", 0, 0, 0.25], ["Pt", "8j", 0.1128, 0.3838, 0], ["As", "8j", 0.2292, 0.1559, 0]], "relaxed_in": "r²SCAN", "starting_structure": "a guess, made by putting other elements into another crystal's structure, and relaxing or resizing it with learned potentials"}, "values": {"filled_shells": {"Pt 5d": {"electrons_per_atom": 8.8, "centre_eV": -3.65, "lower_mark_eV": -6.1, "upper_mark_eV": -1.5}, "As 4s": {"electrons_per_atom": 1.7, "centre_eV": -11.68, "lower_mark_eV": -13.3, "upper_mark_eV": -3.3}, "As 4p": {"electrons_per_atom": 3.3, "centre_eV": -4.82, "lower_mark_eV": -7.3, "upper_mark_eV": -1.0}}, "states_at_the_fermi_level_per_eV_per_atom": 0.26, "mean_states_per_eV_per_atom_in_ranges_from_the_fermi_level": {"−1.5 to 0 eV": 0.55, "−0.3 to 0 eV": 0.34, "0 to 0.3 eV": 0.28, "0 to 1.5 eV": 0.35}, "shares_at_the_fermi_level_percent": {"Pt 5d": 53, "As 4p": 33, "As 4s": 5, "the rest": 9}, "states_at_the_fermi_level_per_eV_per_atom_of_its_element": {"Pt 5d": 0.23, "As 4s": 0.034, "As 4p": 0.22}}, "ground_state": {"method": "r²SCAN", "program": "our DFT code", "energy_above_hull_meV_per_atom": 59, "magnetic_order": "none"}, "notes_on_the_results": {"notes": ["Within 1.5 eV of the Fermi level the density of states, per eV and atom and averaged over about 0.1 eV, is highest (0.77) at −1.30 eV. Within 1.5 eV of the Fermi level it is lowest (0.26) at −0.05 eV."]}, "run_times": {"this_property": ["Our DFT code, r²SCAN single point with density of states (10 atoms, 8×8×8 k-mesh, 14×14×14 k-mesh for the density of states): 38 s on 16 vCPUs (AMD EPYC)."]}}